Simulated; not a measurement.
{"film": "amorphous In–Ga–Zn oxide (In:Ga:Zn = 4:2:3)", "defect": "an added H₂ molecule", "series": "H₂ molecules in amorphous In–Ga–Zn oxide (In:Ga:Zn = 4:2:3), from site to site", "method": "Plane-wave PAW DFT in our DFT code, at the one k-point (¼, ¼, ¼) and at the film's own fixed lattice. r²SCAN found the structures, with the middle of a smooth cutoff at 330 eV in the searches and then at 540 eV. HSE06, DD-PBE0 and HISS are single points at those structures, at 510 eV. DD-PBE0 has 1/ε∞ = 0.267 of exact exchange, by the film's calculated ε∞, and HISS is a double range-separated hybrid. An even number of electrons was relaxed without spin, and then tested for a lower magnetic state in r²SCAN, but in the hybrids only at saddles with a narrow gap. \"HSE06, relaxed\" is no single point, but has each structure converged again in HSE06. At each charge DFT relaxed starting structures about the site, and for a full shell that stayed there a learned potential proposed more. The lowest form at the site was taken, which needn't be the lowest in the cell. Where hops were searched, it then settled, step by step, into any lower minimum that it reaches with its electrons kept, either over less than 0.2 eV or, if that minimum is no hop away, by a way no higher than its lowest hop. Values are for the settled form unless they say otherwise. Only intact H₂ was searched, and a split pair may lie lower. Its turning is treated as a harmonic vibration, which is crude in a wide void. A hop moves an O or H by over 1.5 Å to another site, or changes what an H is bonded to. It keeps any trapped electrons at every minimum and saddle on its way, and in r²SCAN has a barrier back of at least 0.15 eV. Its barrier is r²SCAN's highest saddle over the start, with no zero-point energy or correction for images. Where it has several, those within 0.1 eV of that one were tested too, and some lower ones, as where its prefactor is large. Its rate adds the waiting time over any of them that lengthens the wait by a quarter or more in some method. An untested one may still be the slowest. A rate is along that one way, and counts no time in any minimum but the start. A hop's end may fall further. A single hop may be undone, so these aren't the activation energies of diffusion. Climbing-image nudged elastic bands (NEBs) ran towards the likeliest neighbouring minima. A saddle was sought at each hump, and any that converged was relaxed down both sides, until saddles, or NEBs with no hump, joined the two ends, or a few rounds had run. The lowest hops found are given, with each sort of end in turn. Rates are from harmonic transition-state theory with quantum modes and no thermal expansion, times Skodje and Truhlar's tunnelling factor for a parabolic barrier. A prefactor is one saddle's rate divided by exp(−barrier/kT), so it includes the zero-point energy, which the barrier leaves out. Every method's rate has r²SCAN's prefactor, in which any other mode within 15 cm⁻¹ of zero counts as 15. The modes are the whole cell's, at the lower cutoff. Structures and charges are r²SCAN's. In, Ga and Zn count as bonded to O within 2.65, 2.35 and 2.5 Å, and to H within 2.45, 2.2 and 2.25. A bond to O is broken or made if it passes that by 0.15 Å on both sides. Coordinates are in Å from the O, the vacant site, the H or the middle of two H.", "film's_making": "The film is modelled by 6 cubic, periodic and stoichiometric cells of 168 atoms, with no surface and no hydrogen of their own. A learned potential cooled each from a melt, at 10 K/ps from 1,900 to 700 K, at no pressure. 2 more of this film's cells were dropped for beginning to crystallise. r²SCAN relaxed the cells to zero pressure, though a cube keeps a shear stress of about 1 GPa, and aged them: it put a vacancy (neutral, and +2) or a proton at each O, or a hydride beside each metal atom, relaxed, undid that and relaxed again, and kept any form that was over 0.04 eV lower with no O–O or metal–metal bond. A wider search can still find lower ones. A sputtered or ALD film isn't made so, and its structure may differ.", "known_errors": "At 34 sites r²SCAN's search was repeated with twice the effort and another seed. Of their 50 lowest barriers, 37 stayed within 0.05 eV. The rest moved by a median of 24%, and three several-fold, mostly as the defect began in another form. At the full cutoff and with opposite finite differences, 12 hops' r²SCAN prefactors moved by 0.08 of a decade (root mean square; 20%), but the harmonic approximation itself wasn't tested. Converged again in cells eight times as large, in r²SCAN at the lower cutoff, 61 barriers moved by 0.10 eV (root mean square; 12% of their mean), and most where the defect rearranges the film widely. Nine more had saddles whose filled level lay over r²SCAN's conduction edge or within 0.3 eV of it, and at least four of those ionised. Even with their electrons kept at the defect, the nine fell by 25% on average (17% in HSE06 at those structures), and two by over 75%. At the same structures, 31 r²SCAN barriers differed in VASP by 0.05 eV (root mean square; 6%). Against the RPA at the same structures, 36 barriers of defects with H were on average 12% lower in r²SCAN, and 7 to 8% in HSE06 and DD-PBE0, while HISS's scattered by 12%. For 24 of bare vacancies, the root mean square difference was 5% in HSE06 and DD-PBE0, 10% in r²SCAN and 14% in HISS.", "lab_check": "We found no measured barrier or rate that is known to be this defect's, so these values are unchecked. Models of films' anneals and transistors' drift that were built on like calculations have missed their tests against measurements.", "cell": {"atoms": "In32 Ga16 Zn24 O96", "side_Å": 12.96, "film's_density_g/cm³": 6.04}, "site": "cell 4, site 94, an O that was chosen beside its cell's widest void", "charges": [{"charge": "0", "start": {"hydrogen_is": "H₂", "hydrogen": [{"nearest_O_Å": 2.463, "other_H_Å": 0.754, "Bader_charge_e": -0.04}, {"nearest_O_Å": 2.244, "other_H_Å": 0.754, "Bader_charge_e": 0.03}]}, "search": "33 relaxations at neighbouring places, 25 NEBs and 30 saddles", "hops": [{"hop": "from H₂ to one H on metal and a hydroxyl", "saddles_on_the_way": 3, "at_the_highest": "a rearrangement on the way", "H_moves_Å": [0.9, 3.28], "film's_change": {"furthest_move": "Zn by 1.21 Å", "move_over_0.5_Å": "1 Zn", "bonds_broken": "1 Zn–O", "bonds_made": "2 Zn–O"}, "saddle": {"its_unstable_mode_moves_most": "H", "hydrogen": [{"nearest_O_Å": 2.707, "its_metals": "Zn at 1.60 Å (4 O)", "other_H_Å": 2.238, "Bader_charge_e": -0.44}, {"nearest_O_Å": 0.965, "next_O_Å": 2.48, "between_those_O_Å": 2.87, "nearest_O's_metals": "Ga at 1.87 Å (4 O), In at 2.11 Å (6 O)", "other_H_Å": 2.238, "Bader_charge_e": 0.56}], "atoms_within_3.5_Å_of_the_moving_H_xyz": "H 0.00 0.00 0.00; O -0.81 0.39 -0.36; Zn 1.60 0.42 1.29; H 1.78 1.36 0.01; In -1.15 -1.02 -1.89; Ga -1.61 1.79 0.59; O -0.18 -2.40 -0.60; O 2.47 -1.25 -0.24; O 0.90 -0.86 2.54; O 0.80 -0.11 -2.90; O -1.96 1.17 2.23; In -1.09 -0.64 3.04; O -0.52 3.26 0.29; O 1.00 2.03 2.56", "imaginary_wavenumber_cm⁻¹": 445}, "end": {"hydrogen_is": "one H on metal and a hydroxyl", "hydrogen": [{"nearest_O_Å": 2.674, "its_metals": "Zn at 1.66 Å (5 O), In at 2.24 Å (4 O)", "other_H_Å": 3.382, "Bader_charge_e": -0.48}, {"nearest_O_Å": 0.976, "next_O_Å": 2.1, "between_those_O_Å": 2.69, "other_H_Å": 3.382, "Bader_charge_e": 0.58}]}, "end_over_the_start_eV": {"r²SCAN": 0.41, "HSE06": 0.34, "DD-PBE0": 0.34, "HISS": 0.37, "HSE06, relaxed": 0.34}, "barrier_eV": {"r²SCAN": 0.66, "HSE06": 0.57, "DD-PBE0": 0.56, "HISS": 0.53, "HSE06, relaxed": 0.57}, "barrier's_range_across_methods": {"eV": 0.12, "percent_of_their_mean": 21}, "zero-point_change_eV": 0.07, "other_saddles_that_slow_it": [{"over_r²SCAN's_highest_eV": {"r²SCAN": -0.18, "HSE06": -0.08, "DD-PBE0": -0.06, "HISS": 0.04}, "imaginary_wavenumber_cm⁻¹": 837, "zero-point_change_eV": -0.06, "prefactor_THz": {"100 °C": 14.0, "250 °C": 5.8, "400 °C": 3.4}}], "rates": {"100 °C": {"prefactor_THz": 0.58, "log10_of_the_rate_per_second": {"r²SCAN": 2.9, "HSE06": 4.0, "DD-PBE0": 4.2, "HISS": 4.5, "HSE06, relaxed": 4.0}, "range_in_decades": 1.6, "H's_rate_over_D's": 1.1}, "250 °C": {"prefactor_THz": 0.88, "log10_of_the_rate_per_second": {"r²SCAN": 5.6, "HSE06": 6.4, "DD-PBE0": 6.5, "HISS": 6.7, "HSE06, relaxed": 6.4}, "range_in_decades": 1.1, "H's_rate_over_D's": 1.2}, "400 °C": {"prefactor_THz": 1.0, "log10_of_the_rate_per_second": {"r²SCAN": 7.1, "HSE06": 7.7, "DD-PBE0": 7.8, "HISS": 7.8, "HSE06, relaxed": 7.7}, "range_in_decades": 0.7, "H's_rate_over_D's": 1.3}}, "notes": ["Its rates, and H's over D's (in r²SCAN), count the other saddle given too, while the barrier and the prefactor beside them are those of r²SCAN's highest alone. A height over it is from single points at both saddles, as the search left them, with spin tested only at a narrow gap. Relaxed HSE06 takes HSE06's."]}, {"hop": "from H₂ to one H on metal and a hydroxyl", "saddles_on_the_way": 1, "H_moves_Å": [1.03, 3.04], "film's_change": {"furthest_move": "O by 0.78 Å", "move_over_0.5_Å": "1 O and 1 Zn", "bonds_broken": "1 Zn–O"}, "saddle": {"its_unstable_mode_moves_most": "H", "hydrogen": [{"nearest_O_Å": 2.194, "its_metals": "Zn at 1.87 Å (4 O)", "other_H_Å": 1.026, "Bader_charge_e": -0.44}, {"nearest_O_Å": 1.202, "next_O_Å": 2.6, "between_those_O_Å": 3.12, "nearest_O's_metals": "Ga at 1.81 Å (4 O), In at 2.10 Å (5 O)", "other_H_Å": 1.026, "Bader_charge_e": 0.43}], "atoms_within_3.5_Å_of_the_moving_H_xyz": "H 0.00 0.00 0.00; H 0.35 -0.28 -0.92; O -0.24 0.69 0.95; Zn -0.41 -1.98 -1.09; In -0.08 2.34 -0.34; O -0.47 -2.42 0.82; O 2.16 -1.46 0.54; Ga 2.75 0.14 -0.15; O 2.10 1.88 -0.22; Ga -1.46 0.91 2.27; O -1.80 1.84 -1.39; O -1.92 -1.05 -1.94; Ga -2.84 0.29 -1.15; In 1.04 -1.98 2.23; O -3.25 -0.22 0.54; In -2.43 -2.04 1.36", "imaginary_wavenumber_cm⁻¹": 847}, "end": {"hydrogen_is": "one H on metal and a hydroxyl", "hydrogen": [{"nearest_O_Å": 2.695, "its_metals": "Zn at 1.78 Å (3 O), In at 2.14 Å (5 O)", "other_H_Å": 2.45, "Bader_charge_e": -0.51}, {"nearest_O_Å": 1.01, "next_O_Å": 1.58, "between_those_O_Å": 2.58, "nearest_O's_metals": "Ga at 1.81 Å (4 O), In at 2.13 Å (5 O)", "other_H_Å": 2.45, "Bader_charge_e": 0.62}]}, "end_over_the_start_eV": {"r²SCAN": 0.2, "HSE06": 0.09, "DD-PBE0": 0.09, "HISS": 0.1}, "barrier_eV": {"r²SCAN": 0.73, "HSE06": 0.7, "DD-PBE0": 0.7, "HISS": 0.74, "HSE06, relaxed": 0.7}, "barrier's_range_across_methods": {"eV": 0.05, "percent_of_their_mean": 6}, "zero-point_change_eV": -0.05, "rates": {"100 °C": {"prefactor_THz": 22.0, "log10_of_the_rate_per_second": {"r²SCAN": 3.4, "HSE06": 3.9, "DD-PBE0": 3.9, "HISS": 3.3, "HSE06, relaxed": 3.9}, "range_in_decades": 0.6, "H's_rate_over_D's": 3.4}, "250 °C": {"prefactor_THz": 8.9, "log10_of_the_rate_per_second": {"r²SCAN": 5.9, "HSE06": 6.2, "DD-PBE0": 6.2, "HISS": 5.8, "HSE06, relaxed": 6.2}, "range_in_decades": 0.4, "H's_rate_over_D's": 2.7}, "400 °C": {"prefactor_THz": 5.4, "log10_of_the_rate_per_second": {"r²SCAN": 7.2, "HSE06": 7.5, "DD-PBE0": 7.5, "HISS": 7.2, "HSE06, relaxed": 7.5}, "range_in_decades": 0.3, "H's_rate_over_D's": 2.3}}, "notes": ["At the end, relaxing in HSE06 led to another structure, with a move of 0.7 Å, so that has no value."]}, {"hop": "H₂ moves to another place", "saddles_on_the_way": 1, "H_moves_Å": [5.75, 5.07], "film's_change": {"furthest_move": "O by 0.43 Å"}, "saddle": {"its_unstable_mode_moves_most": "H", "hydrogen": [{"nearest_O_Å": 2.047, "its_metals": "In at 2.26 Å (6 O)", "other_H_Å": 0.744, "Bader_charge_e": -0.04}, {"nearest_O_Å": 1.816, "its_metals": "Zn at 2.24 Å (3 O)", "other_H_Å": 0.744, "Bader_charge_e": 0.0}], "atoms_within_3.5_Å_of_the_moving_H_xyz": "H 0.00 0.00 0.00; H -0.55 0.14 0.48; O 0.90 1.19 -1.40; O -0.91 -1.17 -1.43; In 0.48 -2.20 0.12; O 0.96 -1.07 1.86; O -1.00 1.54 1.55; Zn -2.43 -0.48 -0.58; In 0.54 2.48 0.29; Ga -0.41 0.40 -2.50; Ga 0.27 0.50 2.52; O 2.25 -1.33 -1.04; O -2.00 1.20 -1.68; Ga 2.57 0.43 -1.56; O 1.55 1.74 1.97; O -1.50 -2.73 0.68", "imaginary_wavenumber_cm⁻¹": 195}, "end": {"hydrogen_is": "H₂", "hydrogen": [{"nearest_O_Å": 1.79, "its_metals": "Zn at 2.05 Å (4 O), Zn at 2.18 Å (4 O)", "other_H_Å": 0.758, "Bader_charge_e": 0.04}, {"nearest_O_Å": 2.162, "its_metals": "Zn at 2.12 Å (4 O)", "other_H_Å": 0.758, "Bader_charge_e": -0.06}]}, "end_over_the_start_eV": {"r²SCAN": 1.05, "HSE06": 1.0, "DD-PBE0": 0.99, "HISS": 0.98, "HSE06, relaxed": 1.0}, "barrier's_range_across_methods": {"eV": 0.03, "percent_of_their_mean": 1}, "zero-point_change_eV": 0.08, "rates": {"100 °C": {"prefactor_THz": 0.23, "log10_of_the_rate_per_second": {"r²SCAN": -18.6, "HSE06": -18.3, "DD-PBE0": -18.3, "HISS": -18.5, "HSE06, relaxed": -18.2}, "range_in_decades": 0.4, "H's_rate_over_D's": 0.8}, "250 °C": {"prefactor_THz": 0.38, "log10_of_the_rate_per_second": {"r²SCAN": -9.8, "HSE06": -9.5, "DD-PBE0": -9.5, "HISS": -9.7, "HSE06, relaxed": -9.5}, "range_in_decades": 0.3, "H's_rate_over_D's": 1.0}, "400 °C": {"prefactor_THz": 0.47, "log10_of_the_rate_per_second": {"r²SCAN": -4.9, "HSE06": -4.7, "DD-PBE0": -4.7, "HISS": -4.9, "HSE06, relaxed": -4.7}, "range_in_decades": 0.2, "H's_rate_over_D's": 1.1}}}]}], "note_on_the_runs": "A run of rough relaxations has up to four, with the time of all and the steps of the longest.", "run_times": ["rough r²SCAN relaxations of a search, in our DFT code, 9 runs (170 atoms): 109 to 615 s each on 8 vCPUs (AMD EPYC).", "rough r²SCAN bands, with their saddles and descents, in our DFT code, 25 runs (170 atoms): 326 to 2,462 s each on 8 vCPUs (AMD EPYC, Intel Xeon).", "r²SCAN saddle search and single point, in our DFT code, 3 runs (170 atoms): 224 to 306 s each on 8 vCPUs (AMD EPYC).", "single points in HSE06, DD-PBE0, HISS, with the search for lower states, in our DFT code, 6 runs (170 atoms): 38 to 57 s each on one H200.", "HSE06 saddle search and single point, in our DFT code, 3 runs (170 atoms): 28 to 30 s each on one H200.", "r²SCAN relaxation and single point, in our DFT code, 3 runs (170 atoms): 172 to 269 s each on 8 vCPUs (AMD EPYC).", "HSE06 relaxation and single point, in our DFT code, 3 runs (170 atoms): 23 to 32 s each on one H200.", "the whole cell's rough r²SCAN force constants, by finite differences, in our DFT code, 4 runs (170 atoms): 173 to 200 s each on one H200.", "the whole cell's rough r²SCAN force constants, by finite differences, in our DFT code, 2 runs (170 atoms): 230 to 275 s each on one H100.", "single points in r²SCAN, HSE06, DD-PBE0, HISS, with the search for lower states, in our DFT code, 3 runs (170 atoms): 42 to 51 s each on one H100."]}